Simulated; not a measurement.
{"material": "I4/mmm Bi₂O₂Te(103) on P-4m2 CdZnTe₂(112) [zincblende (110)]", "family": "junctions of semiconductors and insulators", "design": {"substrate": "CdZnTe2", "film": "Bi2O2Te", "fit": 1}, "method": "One abrupt interface between two stoichiometric slabs in vacuum, at 0 K, with the film strained to the substrate. Indices are on the axes of each space group's standard setting. Each crystal was relaxed beforehand in r²SCAN+rVV10 in VASP. The learned potential PET-MAD ranked its faces and endings, and with D3 chose the arrangement, and but for magnetic metals and some other magnets set the film's thinning and inner displacements and each slab's far face, which DFT holds as they are. r²SCAN+rVV10 in our DFT code (PAW, 480 eV, dipole correction) relaxed up to 6 Å on each side of the interface, and the same atoms of each slab alone, for up to three pairs of endings. The values are those of the pair with the highest work of separation less the cost of its two cuts, which is the potential's less what the bare slabs gain in DFT. Band edges are those of the unstrained bulk crystals in HSE06, plus any spin–orbit shift, lined up by the atoms' potentials in each slab's middle, and followed to the interface along any field there. The spin–orbit shifts of Bi₂O₂Te are HSE06's own, on that build. They're how far the whole zone's edges move, against the mean potential, when the coupling is turned on. The spin–orbit shifts of CdZnTe₂ are from r²SCAN in VASP. A bare slab's levels follow its field only until a band edge reaches the Fermi level, but the dipole follows it all the way, as the joined cell's levels do.", "check_against_measurements": {"summary": "The valence offsets were compared with published measurements on 103 pairs, whatever face was measured, and the conduction offsets on 40, many of them derived from measured gaps. They were 0.91 and 0.93 eV off (root mean square). Half of the valence offsets were within 0.38 eV, but 19 missed by over 1 eV, and the worst by 3.9 eV. Sorted afterwards, those with a face that is said to be made neutral by a partly filled plane, or with a warning of a field, did no better than predicting no change, and those with a gap of over 6 eV were about 1.2 eV off. The work and the dipole are unchecked. About a fifth of the library was added after this comparison: most of its magnets, ordered alloys and semimetals, every crystal of over 24 atoms, and those with Pr, Nd or a noble gas.", "properties": {"valence offset": {"bar": "missed, with a mean error in a change of 0.92 eV, against a bar of 0.35 and 1.76 for predicting no change", "least_change_taken_as_resolved": "0.95 eV"}, "conduction offset": {"bar": "missed, with a mean error in a change of 0.70 eV, against a bar of 0.35 and 1.42 for predicting no change", "least_change_taken_as_resolved": "0.95 eV"}}}, "known_limit": "Our DFT code often warns that a k-mesh, which is shifted off Γ, lacks the crystal's symmetry. For 107 bulk crystals with that warning, the HSE06 gaps were within 0.1 eV of VASP's. Its effect on the slabs is untested.", "warnings": ["CdZnTe₂ is a small ordered cell, which stands for a crystal whose mixed atoms are usually disordered. Its gap and band edges may differ from a random one's by a few tenths of an eV.", "Nothing tests how far the two crystals would react in time, or whether this interface could be grown. Other faces, endings or oxygen contents can give very different values."], "caution": "Some of these results are doubtful; see the notes after them.", "substrate": {"formula": "CdZnTe2", "space_group": "P-4m2", "lattice_lengths_A": [4.431, 4.431, 6.381], "face": "(112)", "cells_in_the_ending": 1, "outer_planes_before_relaxing": "CdZnTe₂, CdZnTe₂ at 2.3 Å", "on_the_relaxed_bare_face": "each element's outermost atom lies at a depth of 0.0 Å for Te, 0.9 Å for Cd and 0.9 Å for Zn", "hse06_gap_eV": 1.53, "r2scan_rvv10_gap_without_spin_orbit_coupling_eV": 1.36, "spin_orbit_coupling_included": true, "bare_ionisation_energy_eV": 5.37, "bare_electron_affinity_eV": 3.84}, "film": {"formula": "Bi2O2Te", "space_group": "I4/mmm", "lattice_lengths_A": [3.98, 3.98, 12.696], "face": "(103)", "cells_in_the_ending": 1, "outer_planes_before_relaxing": "O, Bi₂Te at 0.7 Å, O at 1.4 Å, O at 2.9 Å", "on_the_relaxed_bare_face": "each element's outermost atom lies at a depth of 0.0 Å for O, 0.5 Å for Bi and 0.6 Å for Te", "note": "The lattice lengths are the unstrained crystal's, and the bare levels the strained film's.", "hse06_gap_eV": 0.1, "r2scan_rvv10_gap_without_spin_orbit_coupling_eV": 0.18, "spin_orbit_coupling_included": true, "bare_ionisation_energy_eV": 4.59, "bare_electron_affinity_eV": 4.5}, "fit": "3 cells of Bi₂O₂Te(103) on 2 of CdZnTe₂(112), with [33-1] along [20-1], in 112.1 Å² and 200 atoms; the film is strained by +5.0% and +2.6% in the plane and −3.4% along its normal", "values": {"valence_offset_eV": 0.03, "conduction_offset_eV": -1.4, "work_of_separation_J_per_m2": 0.55, "shortest_distance_across_A": 1.96, "interface_dipole_eV": -0.65, "alignment": "between types I and II, as the two valence edges are nearly level"}, "standard_errors": {}, "definitions": {"valence_offset_eV": "The film's valence edge less the substrate's.", "conduction_offset_eV": "The film's conduction edge less the substrate's.", "work_of_separation_J_per_m2": "The energy to part the interface into two relaxed slabs, with the film still strained.", "shortest_distance_across_A": "The shortest distance between an atom of the substrate and one of the film.", "interface_dipole_eV": "How far joining raises the film's levels against the substrate's, from where a common vacuum level puts them."}, "search": ["the learned potential PET-MAD, with D3's dispersion, relaxed 32 placings, and has a work of separation of 0.58 J/m² for this one", "CdZnTe₂ ends, before relaxing and in one cell of its face, in CdZnTe₂, CdZnTe₂ at 2.3 Å", "Bi₂O₂Te ends, before relaxing and in one cell of its face, in O, Bi₂Te at 0.7 Å, O at 1.4 Å, O at 2.9 Å", "CdZnTe₂'s indices are on its ordered cell's axes, and its (112) is the (110) face of its parent zincblende"], "other_endings": [], "bonding": "shortest distance across 1.96 Å (O–Zn, the film's atom first); contacts within 1.17 times their covalent radii and 0.7 Å of both atoms' shortest: O–Zn 1.8 per nm² at 1.96–2.01 Å, Te–Cd 1.8 per nm² at 2.89–2.91 Å, Bi–Te 3.6 per nm² at 3.12–3.34 Å", "structure": {"cell_A": [[6.266, 8.943, 0.0], [-6.266, 8.943, 0.0], [0.0, 0.0, 57.6]], "symbols": "Te Cd Zn Te Te Cd Zn Te Te Cd Zn Te Te Cd Zn Te Te Cd Zn Te Te Cd Zn Te Te Cd Zn Te Te Cd Zn Te Te Cd Zn Te Te Cd Zn Te Te Cd Zn Te Te Cd Zn Te Te Cd Zn Te Te Cd Zn Te Te Cd Zn Te Te Cd Zn Te Te Cd Zn Te Te Cd Zn Te Te Cd Zn Te Te Cd Zn Te O Bi Te Bi O O Bi Te Bi O O Bi Te Bi O O Bi Te Bi O O Bi Te Bi O O Bi Te Bi O O Bi Te Bi O O Bi Te Bi O O Bi Te Bi O O Bi Te Bi O O Bi Te Bi O O Bi Te Bi O O Bi Te Bi O O Bi Te Bi O O Bi Te Bi O O Bi Te Bi O O Bi Te Bi O O Bi Te Bi O O Bi Te Bi O O Bi Te Bi O O Bi Te Bi O O Bi Te Bi O O Bi Te Bi O O Bi Te Bi O", "substrate_atoms": 80, "positions_from_the_learned_potential_A": [[1.54, 8.49, 7.08], [-3.59, 10.87, 7.89], [2.69, 6.33, 7.93], [1.32, 4.25, 7.24], [-1.54, 15.25, 9.52], [0.09, 8.62, 9.48], [0.02, 4.15, 9.52], [-1.52, 10.94, 9.72], [1.56, 4.1, 11.71], [3.13, 6.42, 11.82], [-3.13, 10.89, 11.82], [1.57, 8.75, 11.91], [-1.57, 10.84, 13.96], [0.0, 4.23, 14.06], [-0.0, 8.7, 14.06], [-1.57, 15.5, 14.15], [1.57, 8.65, 16.2], [-3.13, 10.98, 16.29], [3.13, 6.5, 16.29], [1.57, 4.36, 16.39], [-1.57, 15.39, 18.44], [-0.0, 8.78, 18.53], [0.0, 4.31, 18.53], [-1.57, 11.11, 18.62], [1.57, 4.26, 20.67], [3.13, 6.59, 20.76], [-3.13, 11.06, 20.76], [1.57, 8.92, 20.86], [-1.57, 10.99, 22.89], [0.07, 4.35, 23.06], [0.03, 8.86, 23.02], [4.68, 6.74, 23.11], [1.5, 8.7, 25.24], [-3.07, 11.19, 25.27], [3.17, 6.62, 25.3], [1.56, 4.52, 25.43], [-1.55, 15.54, 27.43], [-6.19, 8.85, 27.43], [-0.27, 4.46, 27.35], [-1.22, 11.43, 27.36], [-4.73, 8.49, 7.08], [2.68, 10.87, 7.89], [-3.58, 6.33, 7.93], [1.32, 13.19, 7.24], [-1.54, 6.3, 9.52], [0.09, 17.56, 9.48], [0.02, 13.09, 9.52], [4.75, 10.94, 9.72], [1.56, 13.04, 11.71], [-3.13, 6.42, 11.82], [3.13, 10.89, 11.82], [-4.7, 8.75, 11.91], [4.7, 10.84, 13.96], [-0.0, 13.17, 14.06], [-0.0, 17.64, 14.06], [-1.57, 6.56, 14.15], [-4.7, 8.65, 16.2], [3.13, 10.98, 16.29], [-3.13, 6.5, 16.29], [1.57, 13.31, 16.39], [-1.57, 6.45, 18.44], [-0.0, 17.72, 18.53], [0.0, 13.25, 18.53], [4.7, 11.11, 18.62], [1.57, 13.2, 20.67], [-3.13, 6.59, 20.76], [3.13, 11.06, 20.76], [-4.7, 8.92, 20.86], [4.7, 11.0, 22.87], [-0.06, 13.34, 22.96], [-0.01, 17.81, 22.99], [-1.49, 6.7, 23.02], [-4.65, 8.86, 25.08], [3.02, 11.03, 25.1], [-3.17, 6.69, 25.02], [1.64, 13.47, 25.18], [-1.89, 6.53, 27.29], [-0.25, 8.81, 27.49], [0.29, 13.69, 27.39], [4.66, 11.14, 27.35], [3.61, 10.88, 50.52], [-2.7, 4.08, 50.02], [-4.69, 6.84, 49.93], [1.27, 10.05, 49.8], [1.53, 12.2, 49.31], [-2.63, 4.48, 47.86], [-2.82, 6.81, 47.52], [3.92, 9.69, 47.22], [1.46, 12.72, 46.92], [1.61, 14.85, 46.46], [-2.59, 7.33, 45.05], [1.6, 9.54, 44.55], [3.67, 12.52, 44.38], [1.6, 15.46, 44.2], [3.68, 8.74, 43.71], [1.59, 10.13, 42.25], [1.6, 12.34, 41.75], [-2.59, 6.38, 41.58], [3.68, 9.31, 41.39], [3.68, 11.54, 40.91], [1.59, 12.93, 39.44], [1.6, 15.13, 38.95], [1.59, 9.18, 38.78], [3.68, 12.11, 38.59], [-2.59, 5.4, 38.11], [-4.68, 6.78, 36.64], [3.68, 8.99, 36.14], [1.59, 11.98, 35.98], [-2.58, 5.97, 35.79], [-2.59, 8.19, 35.31], [3.71, 9.48, 33.91], [3.84, 12.17, 33.22], [1.57, 14.64, 32.91], [1.84, 8.68, 32.97], [1.59, 10.93, 32.48], [3.77, 12.31, 30.99], [-3.45, 5.96, 29.99], [-4.75, 8.63, 29.93], [1.76, 11.08, 30.3], [1.1, 13.86, 29.2], [-4.74, 10.88, 50.52], [1.48, 4.08, 50.02], [-0.51, 6.84, 49.93], [5.44, 10.05, 49.8], [-0.56, 3.26, 49.31], [1.55, 4.48, 47.86], [1.36, 6.81, 47.52], [-4.44, 9.69, 47.22], [-0.62, 3.77, 46.92], [-0.48, 5.91, 46.46], [1.59, 7.33, 45.05], [5.77, 9.54, 44.55], [1.59, 3.58, 44.38], [-0.49, 6.52, 44.2], [-4.68, 8.74, 43.71], [-0.5, 1.18, 42.25], [-0.49, 3.39, 41.75], [1.59, 6.38, 41.58], [-4.67, 9.31, 41.39], [1.59, 2.6, 40.91], [-0.5, 3.98, 39.44], [-0.49, 6.19, 38.95], [5.76, 9.18, 38.78], [1.6, 3.17, 38.59], [1.59, 5.4, 38.11], [-0.5, 6.78, 36.64], [-4.67, 8.99, 36.14], [-0.5, 3.03, 35.98], [1.6, 5.97, 35.79], [1.59, 8.19, 35.31], [-4.65, 9.51, 33.83], [1.64, 2.78, 33.42], [-0.62, 5.76, 33.03], [5.65, 8.78, 33.03], [-0.51, 2.03, 32.63], [1.53, 3.28, 31.23], [1.61, 5.33, 30.53], [-0.3, 8.76, 30.36], [-0.56, 2.52, 30.29], [0.16, 4.4, 29.25], [-0.57, 10.88, 50.52], [-0.61, 13.02, 50.02], [3.66, 6.84, 49.93], [-2.91, 10.05, 49.8], [-2.65, 12.2, 49.31], [-0.54, 13.42, 47.86], [-0.73, 15.75, 47.52], [-0.26, 9.69, 47.22], [-2.71, 12.72, 46.92], [3.7, 5.91, 46.46], [-0.5, 16.27, 45.05], [-2.58, 9.54, 44.55], [-0.5, 12.52, 44.38], [3.68, 6.52, 44.2], [-0.5, 8.74, 43.71], [-2.59, 10.13, 42.25], [-2.58, 12.34, 41.75], [-0.5, 15.32, 41.58], [-0.49, 9.31, 41.39], [-0.5, 11.54, 40.91], [-2.59, 12.93, 39.44], [3.68, 6.19, 38.95], [-2.59, 9.18, 38.78], [-0.49, 12.11, 38.59], [-0.5, 14.34, 38.11], [3.68, 6.78, 36.64], [-0.49, 8.99, 36.14], [-2.59, 11.98, 35.98], [-0.49, 14.91, 35.79], [-0.5, 17.14, 35.31], [-0.58, 9.52, 33.87], [-0.43, 11.7, 33.35], [3.68, 5.87, 33.18], [-2.54, 8.73, 33.07], [-2.59, 10.92, 32.58], [-0.61, 12.26, 31.05], [-0.82, 14.37, 30.52], [3.59, 8.75, 30.42], [-2.49, 11.28, 30.24], [-2.74, 13.47, 29.84]], "relaxed_positions_A": [[1.54, 8.49, 7.08], [-3.59, 10.87, 7.89], [2.69, 6.33, 7.93], [1.32, 4.25, 7.24], [-1.54, 15.25, 9.52], [0.09, 8.62, 9.48], [0.02, 4.15, 9.52], [-1.52, 10.94, 9.72], [1.56, 4.1, 11.71], [3.13, 6.42, 11.82], [-3.13, 10.89, 11.82], [1.57, 8.75, 11.91], [-1.57, 10.84, 13.96], [0.0, 4.23, 14.06], [0.0, 8.7, 14.06], [-1.57, 15.5, 14.15], [1.57, 8.65, 16.2], [-3.13, 10.98, 16.29], [3.13, 6.5, 16.29], [1.57, 4.36, 16.39], [-1.57, 15.39, 18.44], [0.0, 8.78, 18.53], [0.0, 4.31, 18.53], [-1.57, 11.11, 18.62], [1.57, 4.26, 20.67], [3.13, 6.59, 20.76], [-3.13, 11.06, 20.76], [1.57, 8.92, 20.86], [-1.57, 10.98, 22.9], [0.07, 4.35, 23.06], [0.03, 8.86, 23.02], [4.69, 6.73, 23.1], [1.5, 8.68, 25.25], [-3.07, 11.18, 25.27], [3.18, 6.6, 25.28], [1.56, 4.51, 25.44], [-1.55, 15.52, 27.43], [-6.21, 8.85, 27.44], [-0.29, 4.45, 27.34], [-1.19, 11.43, 27.36], [-4.73, 8.49, 7.08], [2.68, 10.87, 7.89], [-3.58, 6.33, 7.93], [1.32, 13.19, 7.24], [-1.54, 6.3, 9.52], [0.09, 17.56, 9.48], [0.02, 13.09, 9.52], [4.75, 10.94, 9.72], [1.56, 13.04, 11.71], [-3.13, 6.42, 11.82], [3.13, 10.89, 11.82], [-4.7, 8.75, 11.91], [4.7, 10.84, 13.96], [0.0, 13.17, 14.06], [0.0, 17.64, 14.06], [-1.57, 6.56, 14.15], [-4.7, 8.65, 16.2], [3.13, 10.98, 16.29], [-3.13, 6.5, 16.29], [1.57, 13.31, 16.39], [-1.57, 6.45, 18.44], [0.0, 17.72, 18.53], [0.0, 13.25, 18.53], [4.7, 11.11, 18.62], [1.57, 13.2, 20.67], [-3.13, 6.59, 20.76], [3.13, 11.06, 20.76], [-4.7, 8.92, 20.86], [4.71, 11.0, 22.87], [-0.06, 13.33, 22.95], [0.0, 17.81, 23.0], [-1.49, 6.7, 23.01], [-4.66, 8.86, 25.1], [3.01, 11.01, 25.08], [-3.16, 6.7, 25.01], [1.66, 13.46, 25.16], [-1.9, 6.53, 27.29], [-0.26, 8.79, 27.48], [0.32, 13.69, 27.36], [4.62, 11.14, 27.37], [3.6, 10.9, 50.54], [-2.7, 4.1, 50.04], [-4.7, 6.86, 49.95], [1.26, 10.07, 49.82], [1.52, 12.22, 49.33], [-2.64, 4.5, 47.88], [-2.82, 6.83, 47.54], [3.91, 9.71, 47.24], [1.46, 12.74, 46.93], [1.6, 14.87, 46.48], [-2.59, 7.35, 45.07], [1.59, 9.56, 44.57], [3.67, 12.55, 44.4], [1.59, 15.48, 44.21], [3.67, 8.76, 43.73], [1.58, 10.15, 42.26], [1.59, 12.36, 41.77], [-2.6, 6.4, 41.6], [3.68, 9.34, 41.41], [3.67, 11.56, 40.93], [1.58, 12.95, 39.46], [1.59, 15.15, 38.96], [1.58, 9.2, 38.8], [3.68, 12.13, 38.61], [-2.59, 5.42, 38.13], [-4.68, 6.8, 36.66], [3.68, 9.01, 36.16], [1.58, 12.0, 35.99], [-2.59, 5.99, 35.81], [-2.59, 8.22, 35.32], [3.7, 9.49, 33.92], [3.84, 12.13, 33.23], [1.56, 14.67, 32.93], [1.83, 8.68, 32.98], [1.59, 10.95, 32.48], [3.79, 12.31, 31.0], [-3.47, 5.95, 30.0], [-4.74, 8.65, 29.94], [1.75, 11.1, 30.31], [1.11, 13.86, 29.2], [-4.75, 10.9, 50.54], [1.47, 4.1, 50.04], [-0.52, 6.86, 49.95], [5.44, 10.07, 49.82], [-0.57, 3.28, 49.33], [1.54, 4.5, 47.88], [1.36, 6.83, 47.54], [-4.44, 9.71, 47.24], [-0.63, 3.79, 46.93], [-0.48, 5.93, 46.48], [1.58, 7.35, 45.07], [5.77, 9.56, 44.57], [1.58, 3.6, 44.4], [-0.5, 6.54, 44.21], [-4.68, 8.76, 43.73], [-0.5, 1.21, 42.26], [-0.5, 3.41, 41.77], [1.58, 6.4, 41.6], [-4.68, 9.34, 41.41], [1.58, 2.62, 40.93], [-0.5, 4.0, 39.46], [-0.5, 6.21, 38.96], [5.76, 9.2, 38.8], [1.59, 3.19, 38.61], [1.58, 5.42, 38.13], [-0.5, 6.8, 36.66], [-4.68, 9.01, 36.16], [-0.51, 3.05, 35.99], [1.59, 5.99, 35.81], [1.58, 8.22, 35.32], [-4.64, 9.52, 33.85], [1.63, 2.79, 33.43], [-0.62, 5.78, 33.07], [5.64, 8.78, 33.04], [-0.51, 2.02, 32.65], [1.5, 3.29, 31.25], [1.6, 5.32, 30.54], [-0.31, 8.8, 30.37], [-0.56, 2.52, 30.28], [0.19, 4.38, 29.24], [-0.57, 10.9, 50.54], [-0.62, 13.04, 50.04], [3.66, 6.86, 49.95], [-2.92, 10.07, 49.82], [-2.66, 12.22, 49.33], [-0.55, 13.44, 47.88], [-0.73, 15.77, 47.54], [-0.26, 9.71, 47.24], [-2.72, 12.74, 46.93], [3.69, 5.93, 46.48], [-0.5, 16.29, 45.07], [-2.59, 9.56, 44.57], [-0.51, 12.55, 44.4], [3.68, 6.54, 44.21], [-0.5, 8.76, 43.73], [-2.59, 10.15, 42.26], [-2.59, 12.36, 41.77], [-0.51, 15.34, 41.6], [-0.5, 9.34, 41.41], [-0.5, 11.56, 40.93], [-2.59, 12.95, 39.46], [3.68, 6.21, 38.96], [-2.6, 9.2, 38.8], [-0.5, 12.13, 38.61], [-0.5, 14.36, 38.13], [3.67, 6.8, 36.66], [-0.5, 9.01, 36.16], [-2.6, 12.0, 35.99], [-0.5, 14.93, 35.81], [-0.5, 17.16, 35.32], [-0.58, 9.54, 33.89], [-0.46, 11.72, 33.35], [3.66, 5.88, 33.19], [-2.54, 8.74, 33.09], [-2.59, 10.93, 32.59], [-0.61, 12.28, 31.03], [-0.84, 14.38, 30.49], [3.59, 8.75, 30.44], [-2.47, 11.27, 30.22], [-2.75, 13.47, 29.85]], "largest_force_eV_per_A": 0.041}, "notes_on_the_results": {"warnings": ["Spin–orbit coupling may close or invert Bi₂O₂Te's gap, so its edges may be out by a few tenths of an eV.", "The crystals have begun to react or mix, and the values include that. These atoms have lost at least half of their shortest bonds to their own crystal, and are bonded to the other: 1 Bi of Bi₂O₂Te (from O to Te).", "The comparison with measurements had no search of the whole zone, and took every spin–orbit shift from r²SCAN, so it doesn't test how the edges of Bi₂O₂Te are found here."]}, "run_times": ["structure search with the learned potential PET-MAD and D3 (200 atoms): 485 s on 16 vCPUs (AMD EPYC).", "r²SCAN+rVV10 potentials and edges of a bulk crystal in our DFT code, 2 runs (4 to 5 atoms): 5 s each on 16 vCPUs (AMD EPYC, Intel Xeon).", "HSE06 band edges of a bulk crystal in our DFT code, 2 runs (4 to 5 atoms): 6 to 8 s each on 16 vCPUs (AMD EPYC).", "r²SCAN+rVV10 relaxation of a slab in our DFT code, 3 runs (80 to 200 atoms): 39 to 966 s each on 16 vCPUs (AMD EPYC, Intel Xeon).", "r²SCAN+rVV10 single point of a slab in our DFT code, 3 runs (80 to 200 atoms): 67 to 319 s each on 16 vCPUs (AMD EPYC, Intel Xeon).", "HSE06 band edges of CdZnTe₂, at listed points and over the zone, in our DFT code (4 atoms): 14 s on 16 vCPUs (Intel Xeon).", "HSE06 band edges of Bi₂O₂Te, at listed points and over the zone, in our DFT code (5 atoms): 12 s on 16 vCPUs (AMD EPYC).", "HSE06 band edges of Bi₂O₂Te over the zone, without and with spin–orbit coupling, each started from r²SCAN, in our DFT code (5 atoms): 234 s on 16 vCPUs (Intel Xeon)."]}